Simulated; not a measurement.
{"property": "nucleation of a metal on a surface: a small cluster, flat against heaped", "metal": "Nb", "atoms": 4, "substrate": "β-Si₃N₄(10-10) with 4.5 NH₂ and 4.5 NH per nm²", "series": ["Nb clusters on β-Si₃N₄(10-10) with 4.5 NH₂ and 4.5 NH per nm², by the number of atoms", "Clusters of 4 atoms on β-Si₃N₄(10-10) with 4.5 NH₂ and 4.5 NH per nm², by the metal", "Clusters of 4 Nb atoms, by the substrate"], "slab": "The slab was cut from the bulk crystal, with six planes of Si. Its lowest layers are held at the bulk's places, and their cut bonds are capped with H. Its top was annealed with the learned potential PET-MAD-S 1.6, and r²SCAN+rVV10 then chose among several forms. Its cell has 120 atoms.", "method": "Plane-wave PAW DFT, with a dipole correction, a 2×2 k-mesh and 0.03 eV of Gaussian smearing, from which the energies are extrapolated to none. r²SCAN+rVV10 (cutoff 510 eV) chose the structures. PBEsol (510 eV) and rev-vdW-DF2 (510 eV) relaxed those again wherever they give a value, with no wider search. All are on r²SCAN+rVV10's lattice. HSE06+D3(BJ) (510 eV) gives single points on r²SCAN+rVV10's structures. In the DFT code each final energy had a search for lower electronic states with collinear spins, which doesn't try every magnetic order. There is no spin–orbit, zero-point or thermal term, and no vibrations were calculated. The free atom is in each method's lowest state, which needn't be the real atom's.", "search": "The learned potentials PET-MAD-S v1.6.0 and PET-OMat-S v1.0.0 (with D3) and a third one relaxed 510 random, grown and altered starts, and any that split or came within 4.3 Å of its periodic image was dropped. r²SCAN+rVV10 at 450 eV on a 1×1 k-mesh shifted off Γ began to relax 15 of their low structures, and went on with 9, of which 5 had the full settings. A potential also chose some of the relaxations' steps, but every structure here ends on DFT's own forces (at most 0.06 eV/Å, or 0.08 in the other relaxed methods).", "definitions": "A cluster is heaped if an atom sits on top of others, or stands over 1.2 Å above one and clearly further from the slab, so an upright one counts. Any other is called flat, and can be tilted, puckered or even three-dimensional. Either may be a saddle. One under which a bond of the slab has parted counts apart, as reacted. Reactions, alloying and defects weren't searched for. But for their difference, the energies are of the lower of flat and heaped, and a positive binding is a gain.", "known_errors": "This method missed our own marks against measurements. In r²SCAN+rVV10, dimers' binding on metals had a median error of 47% (0.09 eV; always guessing the measured median gives 34%), too strong in 6 of 14, with the right sign in 10 of 11 changes over 0.1 eV. Lone atoms' binding, nearly all on metals, had a median error of 26% (0.53 eV; always guessing the measured median gives 15%), too strong in 21 of 26, with the right sign in 48 of 62 changes over 0.1 eV. Whether the flat cluster of six is the lower gave the observed wetting in 50 of 59 pairs, and wrongly said 'wets' in 9 and 'does not wet' in 0, while guessing that metals alone are wetted gets 50. No nitride, silica or passivated face was among these. A search of twice the effort from another seed, on 25 random pairs of this sort, ended over 0.1 eV lower for 8 of 129 structures and as much higher for 1 (by at most 1.2 eV, or 11% of that one's binding against free atoms). It found 6 forms that the first hadn't, and missed 3. With a denser mesh (and a metal one layer thicker) or a wider sheet, the binding per atom of 12 clusters of four against free atoms moved by at most 0.09 eV (2%). Heaped less flat moved by at most 0.11 eV (10% of its mean size), but for one case whose new search missed the lowest heap, by 2.0 eV.", "doubts": ["Some of these results are doubtful; see the notes after them."], "note": "Its flat form's atoms differ in height by 1.2 Å, so that form isn't a level layer.", "energies_eV": {"heaped less flat, for the whole cluster (positive if flat is lower)": {"r²SCAN+rVV10": -0.4, "PBEsol": -0.41, "rev-vdW-DF2": -0.44, "HSE06+D3(BJ)": -0.45}, "binding per atom, against lone adatoms": {"r²SCAN+rVV10": 2.07, "PBEsol": 2.86, "rev-vdW-DF2": 2.69, "HSE06+D3(BJ)": 1.98}, "binding of the last atom, against a lone adatom": {"r²SCAN+rVV10": 2.78, "PBEsol": 3.48, "rev-vdW-DF2": 3.4}, "energy per atom over the bulk metal": {"r²SCAN+rVV10": 2.95, "PBEsol": 2.96, "rev-vdW-DF2": 2.83}, "binding per atom, against free atoms": {"r²SCAN+rVV10": 3.81, "PBEsol": 4.74, "rev-vdW-DF2": 4.52, "HSE06+D3(BJ)": 3.79}, "binding against two clusters, of 2 and 2 atoms": {"r²SCAN+rVV10": 3.32, "PBEsol": 3.73, "rev-vdW-DF2": 3.49, "HSE06+D3(BJ)": 2.74}}, "agreement_on_the_sign": {"heaped less flat, for the whole cluster (positive if flat is lower)": "all 4 methods agree", "binding per atom, against lone adatoms": "all 4 methods agree"}, "reacted_over_the_lowest_intact_in_r²SCAN+rVV10_eV": -1.78, "structures_in_r²SCAN+rVV10": {"surface_cell_ang": [[11.56, 0.0], [-1.57, 11.45]], "flat": {"shape": "planar", "raised_atoms": 0, "distances_between_neighbours_ang": [2.32, 2.34, 2.37, 2.38, 2.64], "each_atom's_nearest_in_the_slab_ang": ["H 2.19, N 2.44", "N 2.33", "N 2.32", "H 2.51, H 2.63, N 2.65, H 2.83"], "heights_over_the_clean_slab's_highest_atom_but_H_ang": [0.19, 1.34, 1.28, 0.39], "largest_move_of_a_slab_atom_but_H_ang": 0.31, "bader_charge_e": 0.34, "atoms'_Hirshfeld_moments_muB": [-0.3, 0.2, -0.2, 0.4], "moment_of_the_cell_muB": 0.0, "highest_filled_and_lowest_empty_level_on_the_mesh_from_the_vacuum_eV": [-3.43, -2.69], "binding_within_the_cluster_lifted_off_and_frozen_eV": 11.83, "binding_of_that_frozen_cluster_to_the_slab_eV": 3.02, "distance_to_its_periodic_image_ang": 8.0, "atoms_from_its_middle_ang": ["Nb 0.20 1.17 -0.61", "Nb -0.22 -1.18 0.54", "Nb -1.81 0.50 0.48", "Nb 1.84 -0.49 -0.41"], "nearest_slab_atoms_ang": ["H 0.80 0.33 -2.54", "N -3.36 -0.69 -0.76", "N -1.23 -2.80 -0.78", "N 0.17 1.00 -3.05", "H 2.99 -1.55 -2.52", "N 2.33 -0.90 -2.98", "H -0.62 -3.63 -0.59", "H -3.37 -1.61 -0.32", "H -4.28 -0.25 -0.53", "H 3.11 2.04 -0.49", "H -2.17 -3.08 -0.48", "H -1.93 2.62 -2.09", "H 1.39 -3.87 -0.30", "H 5.00 0.68 -0.45"]}, "heaped": {"shape": "three-dimensional", "raised_atoms": 1, "distances_between_neighbours_ang": [2.52, 2.53, 2.55, 2.55, 2.6, 2.67], "each_atom's_nearest_in_the_slab_ang": ["H 2.14, N 2.37, N 2.50", "N 2.46, H 2.52, N 2.62, H 2.66", "H 2.41, N 2.66", "H 3.14"], "heights_over_the_clean_slab's_highest_atom_but_H_ang": [-0.3, 0.62, 0.88, 2.26], "largest_move_of_a_slab_atom_but_H_ang": 0.48, "bader_charge_e": 0.45, "atoms'_Hirshfeld_moments_muB": [-0.1, -0.1, -0.6, 0.9], "moment_of_the_cell_muB": 0.0, "highest_filled_and_lowest_empty_level_on_the_mesh_from_the_vacuum_eV": [-2.93, -2.26], "binding_within_the_cluster_lifted_off_and_frozen_eV": 11.91, "binding_of_that_frozen_cluster_to_the_slab_eV": 3.34, "distance_to_its_periodic_image_ang": 9.2, "atoms_from_its_middle_ang": ["Nb 0.61 -0.84 -1.17", "Nb 0.36 1.53 -0.24", "Nb -1.56 -0.32 0.01", "Nb 0.59 -0.37 1.40"], "nearest_slab_atoms_ang": ["H -0.89 0.26 -2.22", "N -0.42 -0.06 -3.16", "N 0.98 3.84 -0.81", "N 1.77 -1.95 -3.09", "H 2.75 0.79 -0.57", "N 2.89 1.77 -0.89", "N -3.72 -1.65 -0.79", "H 2.34 -2.54 -2.48", "H 1.85 4.04 -0.33", "H -1.33 -3.22 -0.32", "H -3.46 -2.54 -0.38", "H 0.28 4.51 -0.50", "H -2.49 1.63 -2.14", "H 3.44 2.26 -0.19", "N 2.27 0.83 -3.35", "H -4.59 -1.30 -0.39", "N 0.07 2.75 -3.26", "Si 0.61 1.18 -3.75"]}, "reacted": {"shape": "three-dimensional", "distances_between_neighbours_ang": [2.41, 2.47, 2.56, 2.6, 2.62, 2.84], "each_atom's_nearest_in_the_slab_ang": ["H 1.88, N 2.39, N 2.47", "H 1.87, N 2.44, N 2.73", "N 2.26, N 2.48", "H 3.11, H 3.26"], "heights_over_the_clean_slab's_highest_atom_but_H_ang": [0.69, -0.17, -0.37, 2.04], "slab_bonds_parted": {"H–N": 1}, "largest_move_of_a_slab_atom_but_H_ang": 0.37, "bader_charge_e": 1.45, "atoms'_Hirshfeld_moments_muB": [0.5, -0.4, 0.4, -0.5], "moment_of_the_cell_muB": 0.0, "highest_filled_and_lowest_empty_level_on_the_mesh_from_the_vacuum_eV": [-2.87, -2.3], "distance_to_its_periodic_image_ang": 9.3, "atoms_from_its_middle_ang": ["Nb -1.18 -1.12 0.14", "Nb -0.29 1.44 -0.71", "Nb 1.08 -0.54 -0.92", "Nb 0.39 0.23 1.49"], "nearest_slab_atoms_ang": ["H -1.87 0.44 -0.65", "N 0.11 0.24 -2.81", "N -1.24 -3.43 -0.48", "N -3.48 -1.70 -0.54", "N 2.27 -1.69 -2.76", "N 1.27 3.67 -0.58", "H 2.97 1.34 -0.15", "H 2.86 -2.29 -2.18", "H -2.62 2.42 -1.96", "H -2.08 -3.84 -0.09", "N -2.13 2.14 -2.80", "N 0.55 3.02 -3.08", "H -0.48 -4.04 -0.16", "H -3.78 -2.63 -0.24", "H 2.10 3.27 -0.13", "H -4.23 -1.08 -0.21", "N -1.79 -1.88 -2.78", "Si 1.10 1.41 -3.48", "N 2.76 1.11 -3.03", "H 0.85 4.36 0.03", "Si -1.19 -3.41 -2.25", "Si -3.40 -1.53 -2.28", "Si 3.30 -0.46 -3.46"]}}, "states_in_HSE06+D3(BJ)": {"flat": {"moment_of_the_cell_muB": 0.0, "highest_filled_and_lowest_empty_level_on_the_mesh_from_the_vacuum_eV": [-3.44, -2.43]}, "heaped": {"moment_of_the_cell_muB": 0.0, "highest_filled_and_lowest_empty_level_on_the_mesh_from_the_vacuum_eV": [-2.94, -2.02]}, "clean slab": {"band_edges_from_the_vacuum_on_a_2x2_mesh_through_Gamma_eV": [-5.44, -0.76]}, "D3's_part_of_heaped_less_flat_which_can_jump_with_coordination_eV": 0.08}, "lone_adatom": {"binding_against_the_free_atom_eV": {"r²SCAN+rVV10": 1.74, "PBEsol": 1.88, "rev-vdW-DF2": 1.82, "HSE06+D3(BJ)": 1.81}, "in_r²SCAN+rVV10": {"each_atom's_nearest_in_the_slab_ang": ["N 2.31, N 2.34"], "heights_over_the_clean_slab's_highest_atom_but_H_ang": [0.62], "largest_move_of_a_slab_atom_but_H_ang": 0.21, "bader_charge_e": 0.13, "atoms'_Hirshfeld_moments_muB": [4.1], "moment_of_the_cell_muB": 5.0, "highest_filled_and_lowest_empty_level_on_the_mesh_from_the_vacuum_eV": [-2.43, -1.79]}}, "free_atom's_unpaired_electrons": {"r²SCAN+rVV10": 5.0, "PBEsol": 5.0, "rev-vdW-DF2": 5.0, "HSE06+D3(BJ)": 5.0}, "bulk_metal_cohesive_energy_eV": {"r²SCAN+rVV10": 6.76, "PBEsol": 7.7, "rev-vdW-DF2": 7.34}, "clean_slab_in_r²SCAN+rVV10": {"band_edges_from_the_vacuum_on_a_2x2_mesh_through_Gamma_eV": [-4.8, -0.71]}, "other_runs": "Those of the lone adatom, the clean slab and the other references are in this pair's record of two atoms, and each smaller cluster's in its own.", "notes_on_the_results": {"doubts": ["Under the heaped cluster of 3, a slab atom over 4.5 Å away moved by 1.2 Å, so its energy may include a change of the surface itself.", "Under the flat cluster, a slab atom over 4.5 Å away moved by 1.3 Å, so its energy may include a change of the surface itself.", "With 1, 2, 3 and 4 Nb a reacted structure lies lower in r²SCAN+rVV10, so the intact ones that the energies use are only metastable.", "The program questioned the state or energy of the free atom in PBEsol (fractionally_occupied_shell) and the free atom in rev-vdW-DF2 (fractionally_occupied_shell)."]}, "run_times": ["relaxations with a learned potential, and not DFT, 5 runs (124 atoms): 2 to 42 s each on one shared H100.", "search for a cluster's structures on the learned potential PET-MAD-S v1.6.0 (124 atoms): 1,949 s on 8 vCPUs (AMD EPYC).", "search for a cluster's structures on the learned potential PET-OMat-S v1.0.0 (124 atoms): 1,383 s on 8 vCPUs (AMD EPYC).", "r²SCAN+rVV10 points of a first look at a cluster, in the DFT code, 5 runs (124 atoms): 15 to 22 s each on one H100.", "r²SCAN+rVV10 points of a first look at a cluster (first steps chosen on PET-OMat-S v1.0.0, corrected to them), in the DFT code, 4 runs (124 atoms): 24 to 29 s each on one H100.", "r²SCAN+rVV10 points of a first look at a cluster (first steps chosen on PET-MAD-S v1.6.0, corrected to them), in the DFT code, 6 runs (124 atoms): 29 to 39 s each on one H100.", "r²SCAN+rVV10 points that relax a cluster, in the DFT code, 5 runs (124 atoms): 18 to 54 s each on one H100.", "r²SCAN+rVV10 points that relax a cluster (first steps chosen on PET-OMat-S v1.0.0, corrected to them), in the DFT code, 3 runs (124 atoms): 25 to 43 s each on one H100.", "r²SCAN+rVV10 points that relax a cluster (first steps chosen on PET-MAD-S v1.6.0, corrected to them), in the DFT code (124 atoms): 33 s on one H100.", "r²SCAN+rVV10 points that relax a cluster, with the search for lower states, in the DFT code, 3 runs (124 atoms): 47 to 60 s each on one H100.", "r²SCAN+rVV10 points that relax a cluster, with the search for lower states (first steps chosen on PET-OMat-S v1.0.0, corrected to them), in the DFT code (124 atoms): 79 s on one H100.", "r²SCAN+rVV10 points that relax a cluster, with the search for lower states (first steps chosen on PET-MAD-S v1.6.0, corrected to them), in the DFT code (124 atoms): 54 s on one H100.", "PBEsol points that relax a cluster, with the search for lower states, in the DFT code (124 atoms): 62 s on one H100.", "rev-vdW-DF2 points that relax a cluster, with the search for lower states, in the DFT code (124 atoms): 69 s on one H100.", "HSE06+D3(BJ) single point of a cluster on its slab, with the search for lower states, in the DFT code, 2 runs (124 atoms): 68 to 121 s each on one H100.", "r²SCAN+rVV10 single points of a cluster lifted off its slab, with the search for lower states, in the DFT code, 2 runs (4 atoms): 15 to 19 s each on one H100.", "PBEsol points that relax a cluster, with the search for lower states (first steps chosen on PET-OMat-S v1.0.0, corrected to them), in the DFT code (124 atoms): 48 s on one H100.", "rev-vdW-DF2 points that relax a cluster, with the search for lower states (first steps chosen on PET-OMat-S v1.0.0, corrected to them), in the DFT code (124 atoms): 41 s on one H100."]}